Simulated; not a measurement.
{"material": "I4₁/amd TiO₂(101) on P-3m1 HfS₂(0001)", "family": "junctions of semiconductors and insulators", "design": {"substrate": "HfS2", "film": "TiO2 I4_1/amd", "fit": 1}, "method": "One abrupt interface between two stoichiometric slabs in vacuum, at 0 K, with the film strained to the substrate. Indices are on the axes of each space group's standard setting. Each crystal was relaxed beforehand in r²SCAN+rVV10 in VASP. The learned potential PET-MAD ranked its faces and endings, and with D3 chose the arrangement, and but for magnetic metals and some other magnets set the film's thinning and inner displacements and each slab's far face, which DFT holds as they are. r²SCAN+rVV10 in our DFT code (PAW, 480 eV, dipole correction) relaxed up to 6 Å on each side of the interface, and the same atoms of each slab alone, for up to three pairs of endings. The values are those of the pair with the highest work of separation less the cost of its two cuts, which is the potential's less what the bare slabs gain in DFT. Band edges are those of the unstrained bulk crystals in HSE06, plus any spin–orbit shift from r²SCAN in VASP, lined up by the atoms' potentials in each slab's middle, and followed to the interface along any field there.", "check_against_measurements": {"summary": "The valence offsets were compared with published measurements on 103 pairs, whatever face was measured, and the conduction offsets on 40, many of them derived from measured gaps. They were 0.91 and 0.93 eV off (root mean square). Half of the valence offsets were within 0.38 eV, but 19 missed by over 1 eV, and the worst by 3.9 eV. Sorted afterwards, those with a face that is said to be made neutral by a partly filled plane, or with a warning of a field, did no better than predicting no change, and those with a gap of over 6 eV were about 1.2 eV off. The work and the dipole are unchecked. About a fifth of the library was added after this comparison: most of its magnets, ordered alloys and semimetals, every crystal of over 24 atoms, and those with Pr, Nd or a noble gas.", "properties": {"valence offset": {"bar": "missed, with a mean error in a change of 0.92 eV, against a bar of 0.35 and 1.76 for predicting no change", "least_change_taken_as_resolved": "0.95 eV"}, "conduction offset": {"bar": "missed, with a mean error in a change of 0.70 eV, against a bar of 0.35 and 1.42 for predicting no change", "least_change_taken_as_resolved": "0.95 eV"}}}, "known_limit": "Our DFT code often warns that a k-mesh, which is shifted off Γ, lacks the crystal's symmetry. For 107 bulk crystals with that warning, the HSE06 gaps were within 0.1 eV of VASP's. Its effect on the slabs is untested.", "warnings": ["Nothing tests how far the two crystals would react in time, or whether this interface could be grown. Other faces, endings or oxygen contents can give very different values."], "substrate": {"formula": "HfS2", "space_group": "P-3m1", "lattice_lengths_A": [3.63, 3.63, 5.885], "face": "(0001)", "cells_in_the_ending": 1, "outer_planes_before_relaxing": "S, Hf at 1.4 Å, S at 2.9 Å", "on_the_relaxed_bare_face": "each element's outermost atom lies at a depth of 0.0 Å for S and 1.4 Å for Hf", "hse06_gap_eV": 1.85, "r2scan_rvv10_gap_without_spin_orbit_coupling_eV": 1.33, "spin_orbit_coupling_included": true, "bare_ionisation_energy_eV": 6.81, "bare_electron_affinity_eV": 4.96}, "film": {"formula": "TiO2", "space_group": "I4_1/amd", "lattice_lengths_A": [3.785, 3.785, 9.516], "face": "(101)", "cells_in_the_ending": 1, "outer_planes_before_relaxing": "O, TiO at 0.8 Å, TiO at 1.5 Å, O at 2.3 Å", "on_the_relaxed_bare_face": "each element's outermost atom lies at a depth of 0.0 Å for O and 0.8 Å for Ti", "note": "The lattice lengths are the unstrained crystal's, and the bare levels the strained film's.", "hse06_gap_eV": 3.59, "r2scan_rvv10_gap_without_spin_orbit_coupling_eV": 2.48, "spin_orbit_coupling_included": false, "bare_ionisation_energy_eV": 8.45, "bare_electron_affinity_eV": 4.85}, "fit": "3 cells of TiO₂(101) on 5 of HfS₂(0001), with [010] along [11-20], in 57.1 Å² and 168 atoms; the film is strained by +2.3% and −4.1% in the plane and +1.3% along its normal", "values": {"valence_offset_eV": -1.58, "conduction_offset_eV": 0.16, "work_of_separation_J_per_m2": 0.27, "shortest_distance_across_A": 2.83, "interface_dipole_eV": 0.05, "alignment": "straddling (type I), with the lower conduction edge in HfS₂ and the higher valence edge in HfS₂"}, "standard_errors": {}, "definitions": {"valence_offset_eV": "The film's valence edge less the substrate's.", "conduction_offset_eV": "The film's conduction edge less the substrate's.", "work_of_separation_J_per_m2": "The energy to part the interface into two relaxed slabs, with the film still strained.", "shortest_distance_across_A": "The shortest distance between an atom of the substrate and one of the film.", "interface_dipole_eV": "How far joining raises the film's levels against the substrate's, from where a common vacuum level puts them."}, "search": ["the learned potential PET-MAD, with D3's dispersion, relaxed 32 placings, and has a work of separation of 0.33 J/m² for this one", "HfS₂ ends, before relaxing and in one cell of its face, in S, Hf at 1.4 Å, S at 2.9 Å", "TiO₂ ends, before relaxing and in one cell of its face, in O, TiO at 0.8 Å, TiO at 1.5 Å, O at 2.3 Å"], "other_endings": [], "bonding": "shortest distance across 2.83 Å (O–S, the film's atom first); contacts within 1.17 times their covalent radii and 0.7 Å of both atoms' shortest: none", "structure": {"cell_A": [[3.63, 0.0, 0.0], [-1.815, 15.718, 0.0], [0.0, 0.0, 57.6]], "symbols": "S Hf S S Hf S S Hf S S Hf S S Hf S S Hf S S Hf S S Hf S S Hf S S Hf S S Hf S S Hf S S Hf S S Hf S S Hf S S Hf S S Hf S S Hf S S Hf S S Hf S O Ti O O Ti O O Ti O O Ti O O Ti O O Ti O O Ti O O Ti O O Ti O O Ti O O Ti O O Ti O O Ti O O Ti O O Ti O O Ti O O Ti O O Ti O O Ti O O Ti O O Ti O O Ti O O Ti O O Ti O O Ti O O Ti O O Ti O O Ti O O Ti O O Ti O O Ti O O Ti O O Ti O O Ti O O Ti O O Ti O", "substrate_atoms": 60, "positions_from_the_learned_potential_A": [[1.81, 1.04, 7.24], [1.81, 15.7, 8.68], [-0.0, 2.09, 10.11], [1.81, 1.05, 13.12], [0.0, 0.0, 14.56], [-0.0, 2.1, 15.99], [1.81, 1.05, 19.01], [0.0, 0.0, 20.44], [-0.0, 2.1, 21.88], [1.8, 1.02, 24.96], [3.61, 0.02, 26.44], [-0.02, 2.16, 27.78], [-0.0, 4.18, 7.24], [1.81, 3.13, 8.68], [1.81, 5.23, 10.11], [-0.0, 4.19, 13.12], [1.81, 3.14, 14.56], [1.81, 5.24, 15.99], [-0.0, 4.19, 19.01], [1.81, 3.14, 20.44], [1.81, 5.24, 21.88], [-0.01, 4.17, 24.86], [1.8, 3.15, 26.32], [1.8, 5.3, 27.7], [1.81, 7.33, 7.24], [-0.01, 6.27, 8.68], [-0.0, 8.38, 10.11], [1.81, 7.33, 13.12], [-0.0, 6.29, 14.56], [-0.0, 8.38, 15.99], [1.81, 7.33, 19.01], [-0.0, 6.29, 20.44], [-0.0, 8.38, 21.88], [1.8, 7.35, 24.79], [-0.01, 6.3, 26.23], [-0.01, 8.4, 27.61], [-0.0, 10.47, 7.24], [1.81, 9.42, 8.68], [1.81, 11.52, 10.11], [-0.0, 10.48, 13.12], [1.81, 9.43, 14.56], [1.81, 11.53, 15.99], [-0.0, 10.48, 19.01], [1.81, 9.43, 20.44], [1.81, 11.53, 21.88], [-0.02, 10.6, 24.88], [1.8, 9.44, 26.21], [1.8, 11.45, 27.83], [1.81, 13.61, 7.24], [-0.01, 12.56, 8.68], [-0.0, 14.66, 10.11], [1.81, 13.62, 13.12], [-0.0, 12.57, 14.56], [-0.0, 14.67, 15.99], [1.81, 13.62, 19.01], [-0.0, 12.57, 20.44], [-0.0, 14.67, 21.88], [1.8, 13.64, 25.02], [-0.02, 12.6, 26.46], [-0.02, 14.7, 27.9], [-0.05, 14.5, 50.36], [1.77, 0.42, 49.55], [-0.04, 1.0, 49.85], [1.77, 2.38, 48.88], [-0.04, 2.88, 48.92], [-0.04, 15.21, 48.02], [-0.05, 2.53, 46.86], [-0.04, 14.75, 46.09], [1.77, 15.22, 45.95], [1.77, 0.98, 45.4], [-0.04, 1.43, 45.23], [-0.04, 13.71, 44.51], [-0.04, 1.07, 43.31], [-0.05, 2.87, 42.59], [1.77, 13.8, 42.42], [-0.04, 15.27, 41.84], [3.59, 0.0, 41.67], [-0.04, 1.8, 40.95], [1.77, 15.36, 39.75], [-0.05, 1.44, 39.02], [1.77, 1.89, 38.85], [-0.04, 13.83, 38.28], [1.77, 14.29, 38.11], [-0.04, 0.37, 37.38], [1.77, 13.93, 36.18], [3.58, 0.01, 35.46], [1.77, 0.47, 35.32], [-0.05, 1.93, 34.73], [1.77, 2.41, 34.6], [1.77, 14.64, 33.84], [1.77, 1.96, 32.66], [1.77, 14.32, 31.79], [-0.04, 14.83, 31.83], [-0.05, 0.47, 30.82], [1.77, 1.05, 31.11], [1.77, 2.7, 30.33], [-0.05, 4.02, 50.36], [-0.04, 5.66, 49.55], [1.77, 6.24, 49.85], [-0.05, 7.61, 48.88], [1.77, 8.12, 48.92], [-0.04, 4.73, 48.02], [1.77, 7.76, 46.86], [-0.04, 4.27, 46.09], [1.77, 4.74, 45.95], [-0.04, 6.22, 45.4], [1.77, 6.67, 45.23], [-0.04, 3.24, 44.51], [1.77, 6.31, 43.31], [1.77, 8.11, 42.59], [1.77, 3.32, 42.42], [-0.04, 4.79, 41.84], [1.77, 5.24, 41.67], [1.77, 7.04, 40.95], [1.77, 4.88, 39.75], [1.77, 6.68, 39.02], [-0.04, 7.13, 38.85], [-0.04, 3.36, 38.28], [1.77, 3.81, 38.11], [1.77, 5.61, 37.38], [1.77, 3.45, 36.18], [1.77, 5.25, 35.46], [-0.05, 5.7, 35.31], [1.77, 7.17, 34.76], [-0.05, 7.65, 34.61], [1.77, 4.16, 33.83], [-0.04, 7.21, 32.7], [1.77, 3.82, 31.79], [-0.05, 4.32, 31.82], [1.77, 5.71, 30.9], [-0.04, 6.28, 31.17], [-0.05, 7.92, 30.38], [1.77, 9.26, 50.36], [1.77, 10.9, 49.55], [-0.04, 11.48, 49.85], [1.77, 12.85, 48.88], [-0.04, 13.36, 48.92], [1.77, 9.97, 48.02], [-0.05, 13.0, 46.86], [1.77, 9.51, 46.09], [-0.04, 9.98, 45.95], [1.77, 11.46, 45.4], [-0.04, 11.91, 45.23], [1.77, 8.48, 44.51], [-0.04, 11.55, 43.31], [-0.05, 13.35, 42.59], [-0.04, 8.56, 42.42], [1.77, 10.03, 41.84], [-0.04, 10.48, 41.67], [-0.04, 12.28, 40.95], [-0.04, 10.12, 39.75], [-0.05, 11.92, 39.02], [1.77, 12.37, 38.85], [1.77, 8.6, 38.28], [-0.04, 9.05, 38.11], [-0.04, 10.85, 37.38], [-0.04, 8.69, 36.18], [-0.05, 10.49, 35.46], [1.77, 10.95, 35.32], [-0.05, 12.41, 34.72], [1.77, 12.89, 34.58], [-0.05, 9.4, 33.84], [1.77, 12.45, 32.65], [-0.05, 9.09, 31.81], [1.77, 9.6, 31.81], [-0.05, 10.95, 30.83], [1.77, 11.54, 31.08], [1.77, 13.21, 30.33]], "relaxed_positions_A": [[1.81, 1.04, 7.24], [1.81, 15.7, 8.68], [-0.0, 2.09, 10.11], [1.81, 1.05, 13.12], [0.0, 0.0, 14.56], [0.0, 2.1, 15.99], [1.81, 1.05, 19.01], [0.0, 0.0, 20.44], [0.0, 2.1, 21.88], [1.8, 1.01, 24.94], [3.61, 0.02, 26.42], [-0.02, 2.15, 27.77], [-0.0, 4.18, 7.24], [1.81, 3.13, 8.68], [1.81, 5.23, 10.11], [0.0, 4.19, 13.12], [1.81, 3.14, 14.56], [1.81, 5.24, 15.99], [0.0, 4.19, 19.01], [1.81, 3.14, 20.44], [1.81, 5.24, 21.88], [-0.01, 4.16, 24.84], [1.8, 3.15, 26.31], [1.8, 5.29, 27.68], [1.81, 7.33, 7.24], [-0.01, 6.27, 8.68], [-0.0, 8.38, 10.11], [1.81, 7.33, 13.12], [0.0, 6.29, 14.56], [0.0, 8.38, 15.99], [1.81, 7.33, 19.01], [0.0, 6.29, 20.44], [0.0, 8.38, 21.88], [1.8, 7.34, 24.76], [-0.01, 6.3, 26.21], [-0.01, 8.4, 27.6], [-0.0, 10.47, 7.24], [1.81, 9.42, 8.68], [1.81, 11.52, 10.11], [0.0, 10.48, 13.12], [1.81, 9.43, 14.56], [1.81, 11.53, 15.99], [0.0, 10.48, 19.01], [1.81, 9.43, 20.44], [1.81, 11.53, 21.88], [-0.01, 10.58, 24.84], [1.8, 9.43, 26.19], [1.8, 11.45, 27.79], [1.81, 13.61, 7.24], [-0.01, 12.56, 8.68], [-0.0, 14.66, 10.11], [1.81, 13.62, 13.12], [0.0, 12.57, 14.56], [0.0, 14.67, 15.99], [1.81, 13.62, 19.01], [0.0, 12.57, 20.44], [0.0, 14.67, 21.88], [1.8, 13.64, 24.99], [-0.02, 12.59, 26.41], [-0.02, 14.68, 27.87], [-0.05, 14.5, 50.38], [1.77, 0.43, 49.57], [-0.05, 1.01, 49.87], [1.77, 2.38, 48.9], [-0.05, 2.88, 48.94], [-0.04, 15.22, 48.04], [-0.05, 2.53, 46.89], [-0.05, 14.75, 46.12], [1.77, 15.23, 45.97], [1.77, 0.98, 45.42], [-0.04, 1.44, 45.25], [-0.04, 13.72, 44.53], [-0.05, 1.08, 43.33], [-0.05, 2.88, 42.61], [1.77, 13.81, 42.44], [-0.05, 15.27, 41.86], [3.59, 0.01, 41.69], [-0.04, 1.81, 40.97], [1.77, 15.36, 39.77], [-0.05, 1.45, 39.05], [1.77, 1.9, 38.88], [-0.05, 13.84, 38.3], [1.77, 14.29, 38.13], [-0.04, 0.38, 37.41], [1.77, 13.93, 36.21], [3.58, 0.02, 35.49], [1.77, 0.47, 35.33], [-0.05, 1.94, 34.75], [1.77, 2.42, 34.62], [1.77, 14.65, 33.85], [1.77, 1.96, 32.68], [1.77, 14.32, 31.81], [-0.04, 14.82, 31.83], [-0.04, 0.47, 30.86], [1.77, 1.05, 31.14], [1.77, 2.69, 30.35], [-0.05, 4.03, 50.38], [-0.05, 5.67, 49.57], [1.77, 6.25, 49.87], [-0.05, 7.62, 48.9], [1.77, 8.12, 48.94], [-0.04, 4.74, 48.04], [1.77, 7.77, 46.89], [-0.05, 4.27, 46.12], [1.77, 4.75, 45.97], [-0.05, 6.22, 45.42], [1.77, 6.68, 45.25], [-0.04, 3.24, 44.53], [1.77, 6.31, 43.33], [1.77, 8.12, 42.61], [1.77, 3.33, 42.44], [-0.05, 4.79, 41.86], [1.77, 5.24, 41.69], [1.77, 7.05, 40.97], [1.77, 4.88, 39.77], [1.77, 6.69, 39.05], [-0.05, 7.14, 38.88], [-0.05, 3.36, 38.3], [1.77, 3.81, 38.13], [1.77, 5.62, 37.41], [1.77, 3.45, 36.21], [1.77, 5.25, 35.49], [-0.05, 5.7, 35.33], [1.77, 7.18, 34.77], [-0.05, 7.66, 34.63], [1.77, 4.17, 33.85], [-0.04, 7.21, 32.72], [1.77, 3.83, 31.81], [-0.05, 4.31, 31.82], [1.77, 5.71, 30.93], [-0.05, 6.29, 31.19], [-0.05, 7.92, 30.39], [1.77, 9.27, 50.38], [1.77, 10.9, 49.57], [-0.05, 11.49, 49.87], [1.77, 12.86, 48.9], [-0.05, 13.36, 48.94], [1.77, 9.98, 48.04], [-0.05, 13.01, 46.89], [1.77, 9.51, 46.12], [-0.05, 9.99, 45.97], [1.77, 11.46, 45.42], [-0.04, 11.92, 45.25], [1.77, 8.48, 44.53], [-0.05, 11.55, 43.33], [-0.05, 13.36, 42.61], [-0.05, 8.57, 42.44], [1.77, 10.03, 41.86], [-0.04, 10.48, 41.69], [-0.04, 12.29, 40.97], [-0.05, 10.12, 39.77], [-0.05, 11.93, 39.05], [1.77, 12.38, 38.88], [1.77, 8.6, 38.3], [-0.04, 9.05, 38.13], [-0.04, 10.86, 37.41], [-0.05, 8.69, 36.21], [-0.05, 10.49, 35.49], [1.77, 10.95, 35.33], [-0.05, 12.41, 34.74], [1.77, 12.9, 34.6], [-0.05, 9.41, 33.85], [1.77, 12.45, 32.67], [-0.05, 9.09, 31.83], [1.77, 9.58, 31.82], [-0.04, 10.95, 30.86], [1.77, 11.55, 31.1], [1.77, 13.21, 30.34]], "largest_force_eV_per_A": 0.04}, "run_times": ["structure search with the learned potential PET-MAD and D3 (168 atoms): 298 s on 16 vCPUs (Intel Xeon).", "r²SCAN+rVV10 potentials and edges of a bulk crystal in our DFT code, 2 runs (3 to 6 atoms): 5 to 7 s each on 16 vCPUs (AMD EPYC, Intel Xeon).", "HSE06 band edges of a bulk crystal in our DFT code, 2 runs (3 to 6 atoms): 8 s each on 16 vCPUs (AMD EPYC).", "r²SCAN+rVV10 relaxation of a slab in our DFT code, 3 runs (60 to 168 atoms): 35 to 1,526 s each on 16 vCPUs (AMD EPYC, Intel Xeon).", "r²SCAN+rVV10 single point of a slab in our DFT code, 3 runs (60 to 168 atoms): 29 to 533 s each on 16 vCPUs (AMD EPYC)."]}